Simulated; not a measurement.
{"formula": "Sr3CdTa2O9", "space_group": "C2", "property": "effective masses", "method": {"name": "r²SCAN without spin–orbit coupling or phonons, as the bare bands' conductivity masses, averaged over each edge's carriers at 300 K", "program": "The DFT code and BoltzTraP2 26.3.1", "known_error": "In our tests against HSE06 with spin–orbit coupling, r²SCAN's mean masses were 8% off for the electrons of 12 semiconductors and 13% off for the holes of nine, which were mostly too light."}, "notes": ["A carrier's mass is the harmonic mean over directions.", "The distance to the next band is the least at one k-point, among the states within 0.1 eV of the edge.", "Spin–orbit coupling on its heavy atoms can change the masses markedly.", "Coordinates of k are in the reciprocal axes of the conventional cell.", "The remaining notes are on the crystal's structure and ground state.", "In a wide-gap oxide of Ti, V, Nb, Ta, Mo or W, the gap in r²SCAN is typically 0 to 15% below the measured edge of absorption, by our tests.", "With spin–orbit coupling a gap in r²SCAN is usually too narrow, so it needn't be nearer the real one than the gap without."], "values": {"electron_mass_mₑ": 2.3, "electron_masses_by_direction_mₑ": {"along b": 1.5, "at 6° from [10−1]": 2.1, "at 23° from [101]": 5.9}, "electron_density_of_states_mass_mₑ": 2.9, "effective_density_of_conduction_states_at_300_K_per_cm3": 1.2e+20, "conduction_bottom_at": "Γ", "distance_to_the_next_conduction_band_eV": 0.12, "hole_mass_mₑ": 2.1, "hole_masses_by_direction_mₑ": {"at 14° from [10−1]": 1.7, "along b": 1.8, "at 3° from [101]": 3.3}, "hole_density_of_states_mass_mₑ": 8.5, "effective_density_of_valence_states_at_300_K_per_cm3": 6.2e+20, "valence_top_at": "near k = (0.47, 0.29, 0.17)", "distance_to_the_next_valence_band_eV": 0.11}, "structure": {"cell": {"a": 9.788, "b": 5.811, "c": 7.198, "beta": 91.05}, "sites": [["Sr", "2a", 0, 0, 0], ["Sr", "4c", 0.1596, 0.5114, 0.6707], ["Cd", "2b", 0, 0.0171, 0.5], ["Ta", "4c", 0.1729, 0.5089, 0.169], ["O", "2a", 0, 0.4484, 0], ["O", "4c", 0.0728, 0.7436, 0.301], ["O", "4c", 0.1287, 0.2842, 0.3518], ["O", "4c", 0.1555, 0.0889, 0.7207], ["O", "4c", 0.227, 0.7508, 0.9698]], "relaxed_in": "r²SCAN", "starting_structure": "a guess, made by putting other elements into another crystal's structure, and relaxing or resizing it with learned potentials"}, "ground_state": {"method": "r²SCAN", "program": "dft", "energy_above_hull_meV_per_atom": 2, "magnetic_order": "none"}, "run_times": {"this_property": ["r²SCAN single point with band energies, 5 runs (15 atoms, 48 k-points): from 16 s (bands at 72 k-points) to 40 s (bands at 320 k-points) on 16 vCPUs, summing to 2.2 min.", "r²SCAN single point with band energies (15 atoms, 48 k-points, bands at 1 k-point): 19 s on 4 vCPUs (Intel Xeon).", "BoltzTraP2, band interpolation and Boltzmann transport (15 atoms, 8 bands, 568 irreducible k-points): 9 s on 4 vCPUs (Intel Xeon).", "Together these used 37 vCPU-minutes."]}}